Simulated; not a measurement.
{"material": "Fddd Ag₂SO₄(011) on R-3m NaTmS₂(10-14)", "family": "junctions of semiconductors and insulators", "design": {"substrate": "NaTmS2", "film": "Ag2SO4", "fit": 1}, "method": "One abrupt interface between two stoichiometric slabs in vacuum, at 0 K, with the film strained to the substrate. Indices are on the axes of each space group's standard setting. Each crystal was relaxed beforehand in r²SCAN+rVV10 in VASP. The learned potential PET-MAD ranked its faces and endings, and with D3 chose the arrangement, and but for magnetic metals and some other magnets set the film's thinning and inner displacements and each slab's far face, which DFT holds as they are. r²SCAN+rVV10 in our DFT code (PAW, 480 eV, dipole correction) relaxed up to 6 Å on each side of the interface, and the same atoms of each slab alone, for up to three pairs of endings. The values are those of the pair with the highest work of separation less the cost of its two cuts, which is the potential's less what the bare slabs gain in DFT. Band edges are those of the unstrained bulk crystals in HSE06, plus any spin–orbit shift from r²SCAN in VASP, lined up by the atoms' potentials in each slab's middle, and followed to the interface along any field there.", "check_against_measurements": {"summary": "The valence offsets were compared with published measurements on 103 pairs, whatever face was measured, and the conduction offsets on 40, many of them derived from measured gaps. They were 0.91 and 0.93 eV off (root mean square). Half of the valence offsets were within 0.38 eV, but 19 missed by over 1 eV, and the worst by 3.9 eV. Sorted afterwards, those with a face that is said to be made neutral by a partly filled plane, or with a warning of a field, did no better than predicting no change, and those with a gap of over 6 eV were about 1.2 eV off. The work and the dipole are unchecked. About a fifth of the library was added after this comparison: most of its magnets, ordered alloys and semimetals, every crystal of over 24 atoms, and those with Pr, Nd or a noble gas.", "properties": {"valence offset": {"bar": "missed, with a mean error in a change of 0.92 eV, against a bar of 0.35 and 1.76 for predicting no change", "least_change_taken_as_resolved": "0.95 eV"}, "conduction offset": {"bar": "missed, with a mean error in a change of 0.70 eV, against a bar of 0.35 and 1.42 for predicting no change", "least_change_taken_as_resolved": "0.95 eV"}}}, "known_limit": "Where our DFT code holds a lanthanide's 4f shell in the core, it uses pslibrary's PAW files with an added f projector. That projector was set by agreement with VASP, so a repeat in VASP isn't wholly independent. Our DFT code often warns that a k-mesh, which is shifted off Γ, lacks the crystal's symmetry. For 107 bulk crystals with that warning, the HSE06 gaps were within 0.1 eV of VASP's. Its effect on the slabs is untested.", "warnings": ["The 4f electrons of Tm are held in the core, as for a trivalent atom, by pslibrary's PAW files with an added f projector that was set by agreement with VASP.", "Nothing tests how far the two crystals would react in time, or whether this interface could be grown. Other faces, endings or oxygen contents can give very different values."], "substrate": {"formula": "NaTmS2", "space_group": "R-3m", "lattice_lengths_A": [3.896, 3.896, 19.649], "face": "(10-14)", "cells_in_the_ending": 1, "outer_planes_before_relaxing": "NaTmS₂, NaTmS₂ at 2.9 Å", "on_the_relaxed_bare_face": "each element's outermost atom lies at a depth of 0.0 Å for S, 0.1 Å for Na and 0.3 Å for Tm", "hse06_gap_eV": 3.17, "r2scan_rvv10_gap_without_spin_orbit_coupling_eV": 2.67, "spin_orbit_coupling_included": true, "bare_ionisation_energy_eV": 5.76, "bare_electron_affinity_eV": 2.6}, "film": {"formula": "Ag2SO4", "space_group": "Fddd", "lattice_lengths_A": [5.774, 10.155, 12.617], "face": "(011)", "cells_in_the_ending": 1, "outer_planes_before_relaxing": "Ag₂O₂, S₂O₄ at 1.4 Å, Ag₂O₂ at 2.8 Å", "on_the_relaxed_bare_face": "each element's outermost atom lies at a depth of 0.0 Å for O, 0.4 Å for Ag and 1.1 Å for S", "note": "The lattice lengths are the unstrained crystal's, and the bare levels the strained film's.", "hse06_gap_eV": 3.16, "r2scan_rvv10_gap_without_spin_orbit_coupling_eV": 1.77, "spin_orbit_coupling_included": true, "bare_ionisation_energy_eV": 7.06, "bare_electron_affinity_eV": 3.9}, "fit": "2 cells of Ag₂SO₄(011) on 3 of NaTmS₂(10-14), with [01-1] along [20-2-1], in 92.9 Å² and 224 atoms; the film is strained by +1.2% and −1.9% in the plane and +0.8% along its normal", "values": {"valence_offset_eV": -0.66, "conduction_offset_eV": -0.66, "work_of_separation_J_per_m2": 1.01, "shortest_distance_across_A": 2.17, "interface_dipole_eV": 0.64, "alignment": "staggered (type II), with the lower conduction edge in Ag₂SO₄ and the higher valence edge in NaTmS₂"}, "standard_errors": {}, "definitions": {"valence_offset_eV": "The film's valence edge less the substrate's.", "conduction_offset_eV": "The film's conduction edge less the substrate's.", "work_of_separation_J_per_m2": "The energy to part the interface into two relaxed slabs, with the film still strained.", "shortest_distance_across_A": "The shortest distance between an atom of the substrate and one of the film.", "interface_dipole_eV": "How far joining raises the film's levels against the substrate's, from where a common vacuum level puts them."}, "search": ["the learned potential PET-MAD, with D3's dispersion, relaxed 32 placings, and has a work of separation of 1.00 J/m² for this one", "NaTmS₂ ends, before relaxing and in one cell of its face, in NaTmS₂, NaTmS₂ at 2.9 Å", "Ag₂SO₄ ends, before relaxing and in one cell of its face, in Ag₂O₂, S₂O₄ at 1.4 Å, Ag₂O₂ at 2.8 Å", "the potential has no spin, and was given Y in place of Tm"], "other_endings": [], "bonding": "shortest distance across 2.17 Å (O–Tm, the film's atom first); contacts within 1.17 times their covalent radii and 0.7 Å of both atoms' shortest: O–Tm 2.2 per nm² at 2.17–2.21 Å, Ag–S 4.3 per nm² at 2.33–2.48 Å, O–Na 2.2 per nm² at 2.40–2.53 Å, Ag–Tm 1.1 per nm² at 3.05 Å, Ag–Na 2.2 per nm² at 3.06–3.11 Å", "structure": {"cell_A": [[0.0, 7.946, 0.0], [-11.688, 0.0, 0.0], [0.0, 0.0, 51.2]], "symbols": "S Na Tm S S Na Tm S S Na Tm S S Na Tm S S Na Tm S S Na Tm S S Na Tm S S Na Tm S S Na Tm S S Na Tm S S Na Tm S S Na Tm S S Na Tm S S Na Tm S S Na Tm S S Na Tm S S Na Tm S S Na Tm S S Na Tm S S Na Tm S S Na Tm S Ag Ag O O O O S S O O O O Ag Ag Ag Ag O O O O S S O O O O Ag Ag Ag Ag O O O O S S O O O O Ag Ag Ag Ag O O O O S S O O O O Ag Ag Ag Ag O O O O S S O O O O Ag Ag Ag Ag O O O O S S O O O O Ag Ag Ag Ag O O O O S S O O O O Ag Ag Ag Ag O O O O S S O O O O Ag Ag Ag Ag O O O O S S O O O O Ag Ag Ag Ag O O O O S S O O O O Ag Ag", "substrate_atoms": 84, "positions_from_the_learned_potential_A": [[-5.84, 6.44, 6.67], [-7.79, 4.38, 6.8], [-7.79, 0.28, 6.97], [-5.84, 2.21, 6.88], [-7.79, 0.43, 9.62], [-5.84, 6.29, 9.61], [-5.84, 2.36, 9.62], [-3.9, 4.24, 9.71], [-5.84, 2.41, 12.39], [-7.79, 0.3, 12.47], [-7.79, 4.28, 12.47], [-5.84, 6.14, 12.55], [-7.79, 4.32, 15.17], [-5.84, 2.22, 15.25], [-5.84, 6.19, 15.25], [-3.9, 0.11, 15.34], [-5.84, 6.23, 17.95], [-7.79, 4.13, 18.03], [-7.79, 0.15, 18.03], [-5.84, 2.02, 18.12], [-7.79, 0.19, 20.74], [-5.81, 6.07, 20.83], [-5.81, 2.08, 20.88], [-3.88, 3.99, 21.07], [-5.95, 2.15, 23.56], [-7.83, 0.03, 23.52], [-7.8, 4.16, 23.42], [-5.87, 5.95, 23.68], [-1.95, 6.44, 6.67], [-3.89, 4.38, 6.8], [-3.9, 0.28, 6.97], [-1.95, 2.21, 6.88], [-3.9, 0.43, 9.62], [-1.95, 6.29, 9.61], [-1.95, 2.36, 9.62], [-0.0, 4.24, 9.71], [-1.95, 2.41, 12.39], [-3.9, 0.3, 12.47], [-3.9, 4.28, 12.47], [-1.95, 6.14, 12.55], [-3.9, 4.32, 15.17], [-1.95, 2.22, 15.25], [-1.95, 6.19, 15.25], [-0.0, 0.11, 15.34], [-1.95, 6.23, 17.95], [-3.9, 4.13, 18.03], [-3.9, 0.15, 18.03], [-1.95, 2.02, 18.12], [-3.89, 0.18, 20.8], [-1.95, 6.07, 20.98], [-1.96, 2.08, 20.89], [-0.01, 3.96, 20.98], [-1.94, 2.15, 23.66], [-4.02, 0.02, 23.95], [-3.99, 4.02, 23.91], [-1.97, 5.91, 23.95], [-9.74, 6.44, 6.67], [-11.69, 4.38, 6.8], [-11.69, 0.28, 6.97], [-9.74, 2.21, 6.88], [-11.69, 0.43, 9.62], [-9.74, 6.29, 9.61], [-9.74, 2.36, 9.62], [-7.79, 4.24, 9.71], [-9.74, 2.41, 12.39], [-11.69, 0.3, 12.47], [-11.69, 4.28, 12.47], [-9.74, 6.14, 12.55], [-11.69, 4.32, 15.17], [-9.74, 2.22, 15.25], [-9.74, 6.19, 15.25], [-7.79, 0.11, 15.34], [-9.74, 6.23, 17.95], [-11.69, 4.13, 18.03], [-11.69, 0.15, 18.03], [-9.74, 2.02, 18.12], [-0.01, 0.2, 20.8], [-9.77, 6.06, 20.82], [-9.75, 2.07, 20.85], [-7.79, 3.98, 20.81], [-9.67, 2.17, 23.62], [-11.52, 0.03, 23.92], [-11.63, 4.15, 23.75], [-9.7, 5.93, 23.57], [-2.36, 0.59, 44.16], [-6.53, 4.55, 44.16], [-4.37, 7.78, 44.53], [-4.52, 3.8, 44.52], [-2.73, 5.18, 43.6], [-6.15, 1.21, 43.59], [-5.27, 0.01, 43.38], [-3.61, 3.98, 43.38], [-6.15, 6.77, 43.22], [-2.73, 2.79, 43.21], [-4.38, 4.17, 42.12], [-4.49, 0.19, 42.12], [-6.47, 2.82, 41.85], [-2.4, 6.79, 41.86], [-5.19, 5.98, 40.83], [-3.68, 2.0, 40.83], [-1.39, 4.69, 40.54], [-1.63, 0.71, 40.55], [-5.77, 2.04, 39.46], [-3.09, 6.02, 39.47], [-2.25, 4.81, 39.33], [-6.63, 0.83, 39.33], [-3.11, 3.61, 39.2], [-5.77, 7.57, 39.19], [-1.64, 0.95, 38.12], [-1.4, 4.92, 38.11], [-3.72, 7.66, 37.89], [-5.16, 3.68, 37.89], [-2.23, 2.8, 36.78], [-6.64, 6.78, 36.78], [-4.31, 1.56, 36.54], [-4.56, 5.53, 36.55], [-2.85, 6.86, 35.48], [-6.01, 2.9, 35.48], [-5.17, 1.69, 35.34], [-3.71, 5.65, 35.34], [-6.04, 0.49, 35.21], [-2.85, 4.45, 35.2], [-4.56, 5.77, 34.13], [-4.32, 1.79, 34.12], [-6.64, 4.53, 33.9], [-2.23, 0.56, 33.9], [-5.15, 7.63, 32.79], [-3.72, 3.65, 32.79], [-1.38, 6.38, 32.56], [-1.63, 2.41, 32.57], [-5.77, 3.73, 31.49], [-3.09, 7.72, 31.49], [-2.25, 6.51, 31.35], [-6.63, 2.53, 31.36], [-3.11, 5.31, 31.23], [-5.77, 1.32, 31.21], [-1.64, 2.64, 30.15], [-1.41, 6.59, 30.13], [-3.74, 1.57, 30.03], [-5.16, 5.42, 29.92], [-2.57, 4.4, 28.88], [-6.87, 0.67, 28.69], [-4.65, 3.11, 28.39], [-4.79, 7.43, 28.66], [-2.83, 0.57, 27.77], [-6.12, 4.82, 27.53], [-5.47, 3.51, 27.23], [-3.86, 7.44, 27.51], [-6.51, 2.49, 26.97], [-3.16, 6.13, 27.4], [-4.57, 7.76, 26.26], [-4.56, 3.68, 26.06], [-1.05, 6.29, 26.23], [-2.21, 1.62, 25.92], [-8.2, 0.59, 44.16], [-0.68, 4.55, 44.16], [-10.21, 7.78, 44.53], [-10.36, 3.8, 44.52], [-8.58, 5.18, 43.6], [-0.3, 1.21, 43.59], [-11.12, 0.01, 43.38], [-9.45, 3.98, 43.38], [-0.3, 6.77, 43.22], [-8.58, 2.79, 43.21], [-10.23, 4.17, 42.12], [-10.34, 0.19, 42.12], [-0.63, 2.82, 41.85], [-8.25, 6.79, 41.86], [-11.03, 5.98, 40.83], [-9.53, 2.0, 40.83], [-7.24, 4.69, 40.54], [-7.47, 0.71, 40.55], [-11.62, 2.04, 39.46], [-8.93, 6.02, 39.47], [-8.09, 4.81, 39.33], [-0.78, 0.83, 39.33], [-8.96, 3.61, 39.2], [-11.62, 7.57, 39.19], [-7.49, 0.95, 38.12], [-7.24, 4.92, 38.11], [-9.56, 7.66, 37.89], [-11.0, 3.68, 37.89], [-8.07, 2.8, 36.78], [-0.8, 6.78, 36.78], [-10.15, 1.56, 36.54], [-10.4, 5.53, 36.55], [-8.69, 6.86, 35.48], [-0.17, 2.9, 35.48], [-11.01, 1.69, 35.34], [-9.55, 5.65, 35.34], [-0.19, 0.49, 35.21], [-8.7, 4.45, 35.2], [-10.41, 5.77, 34.13], [-10.16, 1.79, 34.12], [-0.8, 4.53, 33.9], [-8.08, 0.56, 33.9], [-10.99, 7.63, 32.79], [-9.56, 3.65, 32.79], [-7.23, 6.38, 32.56], [-7.48, 2.41, 32.57], [-11.62, 3.73, 31.49], [-8.93, 7.72, 31.49], [-8.09, 6.51, 31.35], [-0.78, 2.53, 31.36], [-8.96, 5.31, 31.23], [-11.62, 1.32, 31.21], [-7.48, 2.66, 30.14], [-7.26, 6.62, 30.12], [-9.58, 1.55, 29.9], [-10.91, 5.6, 30.0], [-8.28, 4.59, 28.79], [-0.59, 0.41, 28.84], [-10.02, 3.04, 27.85], [-9.96, 7.48, 28.56], [-8.4, 0.14, 26.79], [-0.17, 4.66, 28.04], [-11.35, 3.44, 27.35], [-9.6, 7.22, 27.13], [-0.62, 2.33, 27.51], [-9.19, 5.82, 26.96], [-10.74, 7.61, 26.27], [-11.26, 3.77, 25.9], [-6.74, 6.41, 25.91], [-8.52, 2.28, 25.8]], "relaxed_positions_A": [[-5.84, 6.44, 6.67], [-7.79, 4.38, 6.8], [-7.79, 0.28, 6.97], [-5.84, 2.21, 6.88], [-7.79, 0.43, 9.62], [-5.84, 6.29, 9.61], [-5.84, 2.36, 9.62], [-3.9, 4.24, 9.71], [-5.84, 2.41, 12.39], [-7.79, 0.3, 12.47], [-7.79, 4.28, 12.47], [-5.84, 6.14, 12.55], [-7.79, 4.32, 15.17], [-5.84, 2.22, 15.25], [-5.84, 6.19, 15.25], [-3.9, 0.11, 15.34], [-5.84, 6.23, 17.95], [-7.79, 4.13, 18.03], [-7.79, 0.15, 18.03], [-5.84, 2.02, 18.12], [-7.79, 0.21, 20.7], [-5.81, 6.05, 20.78], [-5.81, 2.06, 20.83], [-3.89, 3.93, 21.04], [-5.96, 2.15, 23.49], [-7.82, -0.0, 23.44], [-7.8, 4.12, 23.31], [-5.88, 5.87, 23.62], [-1.95, 6.44, 6.67], [-3.89, 4.38, 6.8], [-3.9, 0.28, 6.97], [-1.95, 2.21, 6.88], [-3.9, 0.43, 9.62], [-1.95, 6.29, 9.61], [-1.95, 2.36, 9.62], [-0.0, 4.24, 9.71], [-1.95, 2.41, 12.39], [-3.9, 0.3, 12.47], [-3.9, 4.28, 12.47], [-1.95, 6.14, 12.55], [-3.9, 4.32, 15.17], [-1.95, 2.22, 15.25], [-1.95, 6.19, 15.25], [0.0, 0.11, 15.34], [-1.95, 6.23, 17.95], [-3.9, 4.13, 18.03], [-3.9, 0.15, 18.03], [-1.95, 2.02, 18.12], [-3.89, 0.2, 20.75], [-1.95, 6.05, 20.95], [-1.96, 2.07, 20.84], [-0.01, 3.9, 20.96], [-1.93, 2.16, 23.58], [-4.05, -0.03, 23.9], [-4.0, 3.97, 23.85], [-1.97, 5.82, 23.91], [-9.74, 6.44, 6.67], [-11.69, 4.38, 6.8], [-11.69, 0.28, 6.97], [-9.74, 2.21, 6.88], [-11.69, 0.43, 9.62], [-9.74, 6.29, 9.61], [-9.74, 2.36, 9.62], [-7.79, 4.24, 9.71], [-9.74, 2.41, 12.39], [-11.69, 0.3, 12.47], [-11.69, 4.28, 12.47], [-9.74, 6.14, 12.55], [-11.69, 4.32, 15.17], [-9.74, 2.22, 15.25], [-9.74, 6.19, 15.25], [-7.79, 0.11, 15.34], [-9.74, 6.23, 17.95], [-11.69, 4.13, 18.03], [-11.69, 0.15, 18.03], [-9.74, 2.02, 18.12], [-0.01, 0.22, 20.76], [-9.78, 6.05, 20.79], [-9.76, 2.05, 20.79], [-7.79, 3.93, 20.76], [-9.67, 2.16, 23.55], [-11.5, 0.01, 23.86], [-11.62, 4.11, 23.68], [-9.69, 5.87, 23.55], [-2.34, 0.59, 44.06], [-6.51, 4.56, 44.06], [-4.35, 7.78, 44.43], [-4.51, 3.8, 44.43], [-2.72, 5.19, 43.5], [-6.13, 1.22, 43.49], [-5.26, 0.02, 43.29], [-3.6, 3.99, 43.29], [-6.14, 6.78, 43.12], [-2.72, 2.8, 43.12], [-4.37, 4.18, 42.02], [-4.48, 0.2, 42.02], [-6.46, 2.83, 41.75], [-2.39, 6.8, 41.76], [-5.18, 5.98, 40.73], [-3.67, 2.01, 40.73], [-1.38, 4.7, 40.44], [-1.61, 0.72, 40.45], [-5.76, 2.04, 39.36], [-3.08, 6.03, 39.37], [-2.23, 4.82, 39.23], [-6.62, 0.84, 39.23], [-3.1, 3.62, 39.1], [-5.76, 7.58, 39.09], [-1.63, 0.96, 38.02], [-1.39, 4.93, 38.01], [-3.71, 7.67, 37.79], [-5.14, 3.69, 37.79], [-2.21, 2.81, 36.68], [-6.63, 6.78, 36.68], [-4.29, 1.57, 36.45], [-4.54, 5.54, 36.46], [-2.84, 6.87, 35.38], [-6.0, 2.91, 35.38], [-5.16, 1.69, 35.24], [-3.69, 5.66, 35.24], [-6.02, 0.5, 35.11], [-2.84, 4.45, 35.1], [-4.55, 5.78, 34.04], [-4.31, 1.8, 34.03], [-6.63, 4.54, 33.8], [-2.22, 0.57, 33.8], [-5.14, 7.63, 32.69], [-3.71, 3.66, 32.69], [-1.37, 6.39, 32.46], [-1.62, 2.42, 32.47], [-5.76, 3.74, 31.39], [-3.08, 7.73, 31.4], [-2.23, 6.52, 31.26], [-6.62, 2.54, 31.26], [-3.1, 5.32, 31.13], [-5.76, 1.33, 31.12], [-1.63, 2.65, 30.05], [-1.39, 6.61, 30.04], [-3.72, 1.55, 29.91], [-5.16, 5.4, 29.8], [-2.52, 4.4, 28.77], [-6.86, 0.64, 28.58], [-4.58, 3.1, 28.3], [-4.78, 7.41, 28.64], [-2.87, 0.56, 27.66], [-6.1, 4.78, 27.48], [-5.44, 3.49, 27.16], [-3.89, 7.41, 27.45], [-6.47, 2.45, 26.93], [-3.17, 6.11, 27.36], [-4.64, 7.68, 26.22], [-4.57, 3.66, 25.95], [-1.07, 6.29, 26.17], [-2.19, 1.54, 25.82], [-8.19, 0.59, 44.06], [-0.67, 4.56, 44.06], [-10.2, 7.78, 44.43], [-10.35, 3.8, 44.43], [-8.57, 5.19, 43.5], [-0.29, 1.22, 43.49], [-11.1, 0.02, 43.29], [-9.44, 3.99, 43.29], [-0.29, 6.78, 43.12], [-8.57, 2.8, 43.12], [-10.22, 4.18, 42.02], [-10.33, 0.2, 42.02], [-0.62, 2.83, 41.75], [-8.24, 6.8, 41.76], [-11.02, 5.98, 40.73], [-9.52, 2.01, 40.73], [-7.23, 4.7, 40.44], [-7.46, 0.72, 40.45], [-11.6, 2.04, 39.36], [-8.92, 6.03, 39.37], [-8.08, 4.82, 39.23], [-0.77, 0.84, 39.23], [-8.95, 3.62, 39.1], [-11.61, 7.58, 39.09], [-7.47, 0.96, 38.02], [-7.23, 4.93, 38.01], [-9.55, 7.67, 37.79], [-10.99, 3.69, 37.79], [-8.06, 2.81, 36.68], [-0.78, 6.78, 36.68], [-10.14, 1.57, 36.45], [-10.39, 5.54, 36.46], [-8.68, 6.87, 35.38], [-0.15, 2.91, 35.38], [-11.0, 1.69, 35.24], [-9.54, 5.66, 35.24], [-0.18, 0.5, 35.11], [-8.68, 4.45, 35.1], [-10.4, 5.78, 34.04], [-10.15, 1.8, 34.03], [-0.79, 4.54, 33.8], [-8.07, 0.57, 33.8], [-10.98, 7.63, 32.69], [-9.55, 3.66, 32.69], [-7.22, 6.39, 32.46], [-7.47, 2.42, 32.47], [-11.6, 3.74, 31.39], [-8.92, 7.73, 31.4], [-8.08, 6.52, 31.26], [-0.77, 2.54, 31.26], [-8.95, 5.32, 31.13], [-11.61, 1.33, 31.12], [-7.47, 2.67, 30.04], [-7.25, 6.62, 30.03], [-9.57, 1.58, 29.77], [-10.9, 5.57, 29.89], [-8.27, 4.54, 28.71], [-0.63, 0.41, 28.71], [-10.01, 3.03, 27.74], [-10.01, 7.48, 28.55], [-8.44, 0.19, 26.79], [-0.15, 4.66, 27.93], [-11.34, 3.44, 27.24], [-9.6, 7.25, 27.12], [-0.62, 2.34, 27.43], [-9.14, 5.85, 26.96], [-10.75, 7.57, 26.24], [-11.27, 3.75, 25.79], [-6.87, 6.26, 25.81], [-8.4, 2.28, 25.67]], "largest_force_eV_per_A": 0.045}, "run_times": ["structure search with the learned potential PET-MAD and D3 (224 atoms): 945 s on 16 vCPUs (AMD EPYC).", "r²SCAN+rVV10 potentials and edges of a bulk crystal in our DFT code, 2 runs (4 to 14 atoms): 7 to 8 s each on 16 vCPUs (AMD EPYC, Intel Xeon).", "HSE06 band edges of a bulk crystal in our DFT code (4 atoms): 19 s on 16 vCPUs (AMD EPYC).", "HSE06 band edges of a bulk crystal in our DFT code (14 atoms): 24 s on 16 vCPUs (AMD EPYC).", "r²SCAN+rVV10 relaxation of a slab in our DFT code, 3 runs (84 to 224 atoms): 94 to 698 s each on 16 vCPUs (Intel Xeon).", "r²SCAN+rVV10 single point of a slab in our DFT code, 3 runs (84 to 224 atoms): 63 to 669 s each on 16 vCPUs (Intel Xeon)."]}